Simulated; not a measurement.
{"formula": "Ba4GaSb", "space_group": "Pnma", "property": "plasma frequency and Fermi velocity", "method": {"name": "r²SCAN", "program": "The DFT code and BoltzTraP2 26.3.1", "known_error": "In our tests on 28 metals, its plasma frequencies missed the measured ones by 13% in the median and were mostly too high, most of all in the magnets Fe and FeSn, at 1.7 and 2.6 times the measured."}, "notes": ["BoltzTraP2 interpolated the bands from 5040 irreducible k-points. The sums over the Fermi surface are at 300 K, without spin–orbit coupling. The plasma frequency is Drude's, unscreened. All electrons are taken to have one mean free path λ, which isn't calculated. Correlations that make electrons heavier are left out."], "caution": "Some of these results are doubtful; see the notes after them.", "values": {"plasma_frequency_eV": 0.38, "rms_fermi_velocity_1e5_m_per_s": 1.87, "resistivity_times_mean_free_path_1e-16_ohm_m2": 706, "lowest_plasma_frequency_eV": 0.26, "highest_plasma_frequency_eV": 0.53, "resistivity_times_mean_free_path_along_best_axis_1e-16_ohm_m2": 360, "resistivity_times_mean_free_path_along_worst_axis_1e-16_ohm_m2": null}, "structure": {"cell": {"a": 8.905, "b": 5.469, "c": 20.899}, "sites": [["Ba", "4c", 0.0184, 0.25, 0.2207], ["Ba", "4c", 0.0235, 0.25, 0.9385], ["Ba", "4c", 0.1309, 0.25, 0.4351], ["Ba", "4c", 0.1455, 0.25, 0.6513], ["Ga", "4c", 0.2377, 0.25, 0.0702], ["Sb", "4c", 0.2697, 0.25, 0.8102]], "relaxed_in": "r²SCAN", "starting_structure": "a guess, made by putting other elements into another crystal's structure, and relaxing or resizing it with learned potentials"}, "ground_state": {"method": "r²SCAN", "program": "dft", "energy_above_hull_meV_per_atom": 0, "magnetic_order": "none"}, "notes_on_the_results": {"notes": ["The plasma frequency is 0.53 eV along b, 0.31 along c and 0.26 along a, with a root mean square of 0.38. On their own k-mesh, these sums have 0.068 states per eV and atom at the Fermi level.", "The resistivity times λ is 360 × 10⁻¹⁶ Ω m² along b, 1200 along c and 1500 along a, with a harmonic mean of 706. A product of over 999 isn't given as a value, since it is only rough, and the k-mesh's noise can make it far too low.", "In this method it has few carriers, whose number rests on a slight overlap of the bands, so these figures are only rough.", "The remaining notes are on the crystal's structure and ground state.", "The ground state's bands, in r²SCAN, touch or overlap only slightly, and that functional can close a real gap."]}, "run_times": {"this_property": ["r²SCAN single point with band energies, 17 runs (24 atoms, 48 k-points): from 15 s (bands at 24 k-points) to 14 min (bands at 1,260 k-points) on 16 vCPUs, summing to 76 min.", "BoltzTraP2, band interpolation and Boltzmann transport, 6 runs (24 atoms): from 2 s (13 bands, 24 irreducible k-points) to 29 s (14 bands, 1,840 irreducible k-points) on 4 vCPUs (AMD EPYC), summing to 47 s.", "BoltzTraP2, band interpolation and Boltzmann transport (24 atoms, 14 bands, 5,040 irreducible k-points): 1.8 min on 32 vCPUs (AMD EPYC).", "Together these used 21 vCPU-hours."]}}